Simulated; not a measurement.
{"material": "Pm-3m PrCd(100) on I-42d AgAlSe₂(101)", "family": "metals on semiconductors and insulators", "design": {"substrate": "AgAlSe2", "film": "PrCd", "fit": 1}, "method": "One abrupt interface between two stoichiometric slabs in vacuum, at 0 K, with the film strained to the substrate. Indices are on the axes of each space group's standard setting. Each crystal was relaxed beforehand in r²SCAN+rVV10 in VASP. The learned potential PET-MAD ranked its faces and endings, and with D3 chose the arrangement, and but for magnetic metals and some other magnets set the film's thinning and inner displacements and each slab's far face, which DFT holds as they are. r²SCAN+rVV10 in our DFT code (PAW, 480 eV, dipole correction) relaxed up to 6 Å on each side of the interface, and the same atoms of each slab alone, for up to three pairs of endings. The values are those of the pair with the highest work of separation less the cost of its two cuts, which is the potential's less what the bare slabs gain in DFT. Band edges are those of the unstrained bulk crystals in HSE06, plus any spin–orbit shift from r²SCAN in VASP, lined up by the atoms' potentials in each slab's middle, and followed to the interface along any field there.", "check_against_measurements": {"summary": "The barriers were compared with published measurements on 249 pairs, whatever face was measured and with a pair's two barriers related by its measured gap, and were 0.45 eV off for electrons and 0.53 for holes (root mean square), with the largest misses on wide gaps. Their differences between two substrates under one metal beat predicting none, though for electrons only narrowly without the gaps of over 5 eV, but those between two metals on one substrate didn't: they were 0.44 eV off against 0.38, though 70% of those measured at 0.2 eV or more had the right sign. The works were compared with those of 62 pairs, mostly from liquid drops on ceramics or glass and then raised by 28% (the median by which the solid metals' calculated surface energies exceed their liquids' measured surface tensions), and were 0.76 J/m² too high on average, most of all on nitrides, SiC and diamond, and their differences were worse than predicting none (1.04 against 0.54 J/m²). The dipole is unchecked. Where two metals' barriers were calculated to differ by 0.65 eV or more, the measured difference was typically a third of that, so a ranking of metals is the calculation's, and may not hold in real contacts. The 25 electron barriers that were calculated at 0.6 eV or less, with 1.5 eV or more for holes, were 0.5 eV too low on average. About a fifth of the library was added after this comparison: most of its magnets, ordered alloys and semimetals, every crystal of over 24 atoms, and those with Pr, Nd or a noble gas. Eleven electron barriers with those metals, seven of them Cr's, were then 0.77 eV off, or 0.43 without Cr on BN, which was 2.2 eV too low. Three more were stopped unfinished.", "properties": {"electron barrier": {"bar": "missed, with an error in a change of substrate of 0.63 eV, against a bar of 0.40 and 1.31 for predicting no change", "least_change_taken_as_resolved": "0.65 eV"}, "hole barrier": {"bar": "missed, with an error in a change of substrate of 0.80 eV, against a bar of 0.40 and 1.71 for predicting no change", "least_change_taken_as_resolved": "0.8 eV"}}, "failed": {"a barrier's change between two metals on one substrate": "an error of 0.44 eV, against a bar of 0.40 and 0.38 for predicting no change", "work of separation": "an error in a change of 1.04 J/m², against a bar of 0.45 and 0.54 for predicting no change"}}, "known_limit": "Against measurements of liquid metals on crystals with a gap, this method's works of separation did worse than predicting no change. They are those of ideal, clean faces, and can be many times the measured ones, above all on diamond, SiC and nitrides. Our DFT code often warns that a k-mesh, which is shifted off Γ, lacks the crystal's symmetry. For 107 bulk crystals with that warning, the HSE06 gaps were within 0.1 eV of VASP's. Its effect on the slabs is untested.", "warnings": ["The 4f electrons of Pr are held in the core, as for a trivalent atom, by pslibrary's PAW files with an added f projector that was set by agreement with VASP.", "Nothing tests how far the two crystals would react in time, or whether this interface could be grown. Other faces, endings or oxygen contents can give very different values."], "caution": "Some of these results are doubtful; see the notes after them.", "substrate": {"formula": "AgAlSe2", "space_group": "I-42d", "lattice_lengths_A": [5.976, 5.976, 10.875], "face": "(101)", "cells_in_the_ending": 1, "outer_planes_before_relaxing": "Ag, Se at 0.7 Å, Ag at 1.3 Å, Se at 2.2 Å", "on_the_relaxed_bare_face": "each element's outermost atom lies at a depth of 0.0 Å for Se, 0.6 Å for Ag and 2.1 Å for Al", "hse06_gap_eV": 2.31, "r2scan_rvv10_gap_without_spin_orbit_coupling_eV": 1.78, "spin_orbit_coupling_included": true, "bare_ionisation_energy_eV": 6.16, "bare_electron_affinity_eV": 3.85}, "film": {"formula": "PrCd", "space_group": "Pm-3m", "lattice_lengths_A": [3.85, 3.85, 3.85], "face": "(100)", "cells_in_the_ending": 1, "outer_planes_before_relaxing": "Pr, Cd at 1.9 Å", "on_the_relaxed_bare_face": "each element's outermost atom lies at a depth of 0.0 Å for Pr and 1.8 Å for Cd", "note": "The lattice lengths are the unstrained crystal's, and the bare levels the strained film's.", "bare_work_function_eV": 2.89}, "fit": "10 cells of PrCd(100) on 4 of AgAlSe₂(101), with [03-1] along [010], in 148.3 Å² and 188 atoms; the film is strained by +1.9% and −1.8% in the plane and −0.1% along its normal", "values": {"electron_barrier_eV": 0.34, "hole_barrier_eV": 1.97, "work_of_separation_J_per_m2": 2.01, "shortest_distance_across_A": 2.83, "interface_dipole_eV": -1.31}, "standard_errors": {}, "definitions": {"electron_barrier_eV": "The substrate's conduction edge less the Fermi level.", "hole_barrier_eV": "The Fermi level less the substrate's valence edge.", "work_of_separation_J_per_m2": "The energy to part the interface into two relaxed slabs, with the film still strained.", "shortest_distance_across_A": "The shortest distance between an atom of the substrate and one of the film.", "interface_dipole_eV": "How far joining raises the film's levels against the substrate's, from where a common vacuum level puts them."}, "search": ["the learned potential PET-MAD, with D3's dispersion, relaxed 64 placings of 4 pairs of endings, and has a work of separation of 2.04 J/m² for this one", "AgAlSe₂ ends, before relaxing and in one cell of its face, in Ag, Se at 0.7 Å, Ag at 1.3 Å, Se at 2.2 Å", "PrCd ends, before relaxing and in one cell of its face, in Pr, Cd at 1.9 Å", "the potential has no spin, and was given La in place of Pr"], "other_endings": ["in the same DFT with AgAlSe₂ ending in Se, Al at 0.5 Å, Se at 1.1 Å, Al at 1.8 Å, which ranks 0.40 J/m² behind: electron barrier 0.29 eV, hole barrier 2.02 eV, dipole −1.49 eV and work of separation 1.61 J/m², with a bare ionisation energy of 6.39 eV for AgAlSe₂ and Pr–Se nearest across (its joined cell's furthest atom, of Al, moved 1.58 Å; less sure, for a rearranged joined cell and the start of a reaction or of mixing)", "in the same DFT with PrCd ending in Cd, Pr at 1.9 Å, which ranks 0.74 J/m² behind: electron barrier 0.79 eV, hole barrier 1.52 eV, dipole −0.68 eV and work of separation 1.29 J/m², with a bare work function of 3.96 eV for PrCd and Cd–Ag nearest across (its joined cell's furthest atom, of Ag, moved 2.07 Å; less sure, for a rearranged joined cell and the start of a reaction or of mixing)"], "bonding": "shortest distance across 2.83 Å (Pr–Se, the film's atom first); contacts within 1.17 times their covalent radii and 0.7 Å of both atoms' shortest: Pr–Se 9.4 per nm² at 2.83–3.57 Å, Cd–Ag 2.7 per nm² at 2.92–3.20 Å, Pr–Ag 19.6 per nm² at 2.95–3.45 Å", "structure": {"cell_A": [[-11.952, 0.0, 0.0], [0.0, -12.409, 0.0], [0.0, 0.0, 44.8]], "symbols": "Se Al Se Al Se Ag Se Ag Se Al Se Al Se Ag Se Ag Se Al Se Al Se Ag Se Ag Se Al Se Al Se Ag Se Ag Se Al Se Al Se Ag Se Ag Se Al Se Al Se Ag Se Ag Se Al Se Al Se Ag Se Ag Se Al Se Al Se Ag Se Ag Se Al Se Al Se Ag Se Ag Se Al Se Al Se Ag Se Ag Se Al Se Al Se Ag Se Ag Se Al Se Al Se Ag Se Ag Se Al Se Al Se Ag Se Ag Se Al Se Al Se Ag Se Ag Se Al Se Al Se Ag Se Ag Se Al Se Al Se Ag Se Ag Cd Pr Cd Pr Cd Pr Cd Pr Cd Pr Cd Pr Cd Pr Cd Pr Cd Pr Cd Pr Cd Pr Cd Pr Cd Pr Cd Pr Cd Pr Cd Pr Cd Pr Cd Pr Cd Pr Cd Pr Cd Pr Cd Pr Cd Pr Cd Pr Cd Pr Cd Pr Cd Pr Cd Pr Cd Pr Cd Pr", "substrate_atoms": 128, "positions_from_the_learned_potential_A": [[-7.38, -5.68, 6.86], [-6.35, -3.95, 7.96], [-1.33, -1.84, 7.68], [-5.95, -0.06, 8.52], [-4.34, -4.32, 9.1], [-2.82, -2.23, 9.81], [-4.71, -0.51, 10.54], [-5.96, -4.8, 11.12], [-1.49, -2.8, 12.03], [-5.98, -0.99, 12.49], [-4.26, -5.28, 13.14], [-2.99, -3.37, 13.8], [-4.48, -1.57, 14.26], [-5.98, -5.76, 15.11], [-7.69, -3.85, 15.76], [-5.98, -1.93, 16.42], [-4.48, -6.12, 17.26], [-2.99, -4.32, 17.73], [-4.26, -2.41, 18.38], [-2.99, -0.5, 19.04], [-7.47, -4.89, 19.5], [-5.98, -2.88, 20.35], [-1.71, -0.97, 21.0], [-2.87, -5.41, 21.65], [-4.39, -3.37, 22.36], [-3.05, -1.47, 22.93], [-7.35, -5.95, 23.65], [-5.95, -4.03, 24.01], [-1.63, -2.17, 24.78], [-8.77, -6.12, 26.07], [-4.98, -4.67, 26.11], [-1.06, -4.16, 27.07], [-4.39, -11.88, 6.86], [-3.36, -10.16, 7.96], [-10.3, -8.04, 7.68], [-2.96, -6.27, 8.52], [-1.35, -10.52, 9.1], [-11.78, -8.43, 9.81], [-1.72, -6.72, 10.54], [-2.98, -11.0, 11.12], [-10.46, -9.0, 12.03], [-2.99, -7.2, 12.49], [-1.28, -11.49, 13.14], [0.0, -9.58, 13.8], [-1.49, -7.77, 14.26], [-2.99, -11.96, 15.11], [-4.7, -10.05, 15.76], [-2.99, -8.14, 16.42], [-1.49, -12.33, 17.26], [-11.95, -10.52, 17.73], [-1.28, -8.61, 18.38], [0.0, -6.7, 19.04], [-4.48, -11.1, 19.5], [-2.99, -9.08, 20.35], [-10.68, -7.17, 21.0], [-11.75, -11.64, 21.74], [-1.34, -9.53, 22.36], [-11.86, -7.71, 22.99], [-4.35, -12.06, 23.83], [-2.86, -10.18, 24.03], [-10.34, -8.26, 24.8], [-6.49, -0.92, 26.88], [-1.71, -10.87, 26.01], [-0.33, -7.08, 27.08], [-1.41, -5.68, 6.86], [-0.37, -3.95, 7.96], [-7.31, -1.84, 7.68], [-11.92, -0.06, 8.52], [-10.31, -4.32, 9.1], [-8.79, -2.23, 9.81], [-10.68, -0.51, 10.54], [-11.94, -4.8, 11.12], [-7.47, -2.8, 12.03], [0.0, -0.99, 12.49], [-10.24, -5.28, 13.14], [-8.96, -3.37, 13.8], [-10.46, -1.57, 14.26], [0.0, -5.76, 15.11], [-1.71, -3.85, 15.76], [-0.0, -1.93, 16.42], [-10.46, -6.12, 17.26], [-8.96, -4.32, 17.73], [-10.24, -2.41, 18.38], [-8.96, -0.5, 19.04], [-1.49, -4.89, 19.5], [0.0, -2.88, 20.35], [-7.69, -0.97, 21.0], [-8.93, -5.32, 21.63], [-10.4, -3.23, 22.37], [-8.92, -1.46, 22.98], [-1.19, -5.78, 23.61], [-11.9, -3.79, 24.1], [-7.33, -2.19, 24.62], [-2.64, -6.04, 25.8], [-10.48, -3.71, 26.02], [-9.35, -1.38, 27.04], [-10.37, -11.88, 6.86], [-9.34, -10.16, 7.96], [-4.32, -8.04, 7.68], [-8.94, -6.27, 8.52], [-7.33, -10.52, 9.1], [-5.8, -8.43, 9.81], [-7.7, -6.72, 10.54], [-8.95, -11.0, 11.12], [-4.48, -9.0, 12.03], [-8.96, -7.2, 12.49], [-7.25, -11.49, 13.14], [-5.98, -9.58, 13.8], [-7.47, -7.77, 14.26], [-8.96, -11.96, 15.11], [-10.68, -10.05, 15.76], [-8.96, -8.14, 16.42], [-7.47, -12.33, 17.26], [-5.98, -10.52, 17.73], [-7.25, -8.61, 18.38], [-5.98, -6.7, 19.04], [-10.46, -11.1, 19.5], [-8.96, -9.08, 20.35], [-4.7, -7.17, 21.0], [-5.82, -11.65, 21.68], [-7.39, -9.61, 22.38], [-5.99, -7.78, 22.89], [-10.13, -11.98, 23.84], [-8.75, -10.03, 24.27], [-4.35, -8.33, 24.62], [-10.46, -11.2, 26.53], [-7.36, -10.0, 26.31], [-2.86, -8.42, 27.09], [-2.31, -12.14, 37.94], [-3.51, -2.21, 36.07], [-2.31, -12.13, 34.07], [-3.64, -2.34, 31.99], [-2.65, -0.08, 29.77], [-3.64, -2.54, 27.71], [-3.51, -8.42, 37.94], [-4.71, -10.9, 36.07], [-3.51, -8.41, 34.07], [-4.81, -11.08, 31.87], [-3.81, -8.9, 29.76], [-4.51, -11.07, 27.13], [-4.71, -4.69, 37.94], [-5.9, -7.18, 36.07], [-4.7, -4.68, 34.07], [-5.57, -7.07, 32.05], [-5.1, -4.53, 29.98], [-5.92, -7.37, 27.22], [-10.68, -10.9, 37.94], [-11.88, -0.97, 36.07], [-10.68, -10.89, 34.07], [-0.1, -0.95, 31.97], [-10.63, -10.83, 30.76], [-0.41, -1.03, 27.33], [-11.88, -7.18, 37.94], [-1.12, -9.66, 36.07], [-11.88, -7.17, 34.07], [-1.4, -9.66, 32.11], [-11.76, -7.37, 30.4], [-0.81, -9.98, 28.72], [-1.12, -3.45, 37.94], [-2.32, -5.94, 36.07], [-1.12, -3.44, 34.07], [-2.26, -5.8, 32.12], [-1.14, -3.13, 29.89], [-2.46, -6.06, 29.07], [-7.1, -9.66, 37.94], [-8.29, -12.14, 36.07], [-7.1, -9.65, 34.07], [-8.11, -12.22, 32.14], [-6.78, -9.15, 30.02], [-8.27, -11.61, 28.82], [-8.29, -5.93, 37.94], [-9.49, -8.42, 36.07], [-8.29, -5.92, 34.07], [-9.26, -8.34, 32.07], [-7.82, -6.15, 29.95], [-9.56, -8.45, 27.98], [-9.49, -2.21, 37.94], [-10.68, -4.69, 36.07], [-9.49, -2.2, 34.07], [-10.66, -4.6, 32.06], [-9.69, -1.94, 29.95], [-10.55, -4.86, 28.76], [-5.9, -0.97, 37.94], [-7.1, -3.45, 36.07], [-5.9, -0.96, 34.07], [-7.33, -3.42, 31.92], [-5.81, -1.18, 29.77], [-7.42, -3.71, 27.65]], "relaxed_positions_A": [[-7.38, -5.68, 6.86], [-6.35, -3.95, 7.96], [-1.33, -1.84, 7.68], [-5.95, -0.06, 8.52], [-4.34, -4.32, 9.1], [-2.82, -2.23, 9.81], [-4.71, -0.51, 10.54], [-5.96, -4.8, 11.12], [-1.49, -2.8, 12.03], [-5.98, -0.99, 12.49], [-4.26, -5.28, 13.14], [-2.99, -3.37, 13.8], [-4.48, -1.57, 14.26], [-5.98, -5.76, 15.11], [-7.69, -3.85, 15.76], [-5.98, -1.93, 16.42], [-4.48, -6.12, 17.26], [-2.99, -4.32, 17.73], [-4.26, -2.41, 18.38], [-2.99, -0.5, 19.04], [-7.47, -4.89, 19.5], [-5.98, -2.88, 20.35], [-1.71, -0.97, 21.0], [-3.03, -5.26, 21.59], [-4.48, -3.28, 22.47], [-3.02, -1.44, 22.98], [-7.3, -5.93, 23.76], [-5.95, -3.99, 24.22], [-1.45, -2.07, 24.69], [-8.47, -5.96, 26.36], [-4.84, -4.59, 26.25], [-1.11, -3.98, 26.93], [-4.39, -11.88, 6.86], [-3.36, -10.16, 7.96], [-10.3, -8.04, 7.68], [-2.96, -6.27, 8.52], [-1.35, -10.52, 9.1], [-11.78, -8.43, 9.81], [-1.72, -6.72, 10.54], [-2.98, -11.0, 11.12], [-10.46, -9.0, 12.03], [-2.99, -7.2, 12.49], [-1.28, -11.49, 13.14], [0.0, -9.58, 13.8], [-1.49, -7.77, 14.26], [-2.99, -11.96, 15.11], [-4.7, -10.05, 15.76], [-2.99, -8.14, 16.42], [-1.49, -12.33, 17.26], [-11.95, -10.52, 17.73], [-1.28, -8.61, 18.38], [0.0, -6.7, 19.04], [-4.48, -11.1, 19.5], [-2.99, -9.08, 20.35], [-10.68, -7.17, 21.0], [-11.71, -11.62, 21.82], [-1.38, -9.55, 22.4], [-11.88, -7.72, 23.01], [-4.36, -12.06, 23.84], [-2.91, -10.16, 24.12], [-10.35, -8.2, 24.83], [-5.68, -0.95, 26.31], [-1.69, -10.84, 26.07], [-0.18, -7.09, 26.94], [-1.41, -5.68, 6.86], [-0.37, -3.95, 7.96], [-7.31, -1.84, 7.68], [-11.92, -0.06, 8.52], [-10.31, -4.32, 9.1], [-8.79, -2.23, 9.81], [-10.68, -0.51, 10.54], [-11.94, -4.8, 11.12], [-7.47, -2.8, 12.03], [0.0, -0.99, 12.49], [-10.24, -5.28, 13.14], [-8.96, -3.37, 13.8], [-10.46, -1.57, 14.26], [0.0, -5.76, 15.11], [-1.71, -3.85, 15.76], [0.0, -1.93, 16.42], [-10.46, -6.12, 17.26], [-8.96, -4.32, 17.73], [-10.24, -2.41, 18.38], [-8.96, -0.5, 19.04], [-1.49, -4.89, 19.5], [0.0, -2.88, 20.35], [-7.69, -0.97, 21.0], [-8.86, -5.36, 21.72], [-10.32, -3.2, 22.29], [-8.92, -1.4, 23.0], [-1.23, -5.76, 23.43], [-11.91, -3.81, 23.94], [-7.46, -2.2, 24.75], [-2.5, -6.04, 25.73], [-10.47, -4.14, 25.76], [-9.5, -1.86, 26.92], [-10.37, -11.88, 6.86], [-9.34, -10.16, 7.96], [-4.32, -8.04, 7.68], [-8.94, -6.27, 8.52], [-7.33, -10.52, 9.1], [-5.8, -8.43, 9.81], [-7.7, -6.72, 10.54], [-8.95, -11.0, 11.12], [-4.48, -9.0, 12.03], [-8.96, -7.2, 12.49], [-7.25, -11.49, 13.14], [-5.98, -9.58, 13.8], [-7.47, -7.77, 14.26], [-8.96, -11.96, 15.11], [-10.68, -10.05, 15.76], [-8.96, -8.14, 16.42], [-7.47, -12.33, 17.26], [-5.98, -10.52, 17.73], [-7.25, -8.61, 18.38], [-5.98, -6.7, 19.04], [-10.46, -11.1, 19.5], [-8.96, -9.08, 20.35], [-4.7, -7.17, 21.0], [-5.83, -11.62, 21.71], [-7.41, -9.56, 22.4], [-5.98, -7.74, 22.93], [-10.12, -11.95, 23.94], [-8.76, -9.95, 24.31], [-4.3, -8.24, 24.59], [-10.4, -11.22, 26.8], [-7.31, -9.87, 26.28], [-2.92, -8.35, 27.05], [-2.18, -12.22, 37.82], [-3.37, -2.3, 35.94], [-2.18, -12.21, 33.94], [-3.38, -2.41, 32.06], [-2.15, -0.07, 30.05], [-3.57, -2.53, 28.17], [-3.37, -8.5, 37.82], [-4.57, -10.98, 35.94], [-3.37, -8.49, 33.94], [-4.55, -11.04, 31.92], [-3.81, -8.65, 29.87], [-4.13, -11.24, 27.81], [-4.57, -4.78, 37.82], [-5.77, -7.26, 35.94], [-4.57, -4.77, 33.94], [-5.72, -7.23, 32.09], [-4.88, -4.82, 30.22], [-5.81, -7.35, 27.31], [-10.54, -10.98, 37.82], [-11.74, -1.06, 35.94], [-10.54, -10.97, 33.94], [0.23, -1.01, 32.05], [-10.48, -11.29, 30.0], [-0.47, -0.91, 27.41], [-11.74, -7.26, 37.82], [-0.98, -9.74, 35.94], [-11.74, -7.25, 33.94], [-1.04, -9.73, 32.01], [-11.59, -7.24, 30.29], [-0.88, -9.71, 28.69], [-0.98, -3.54, 37.82], [-2.18, -6.02, 35.94], [-0.98, -3.53, 33.94], [-2.12, -5.99, 32.07], [-0.9, -3.1, 29.99], [-2.25, -6.0, 28.88], [-6.96, -9.74, 37.82], [-8.16, -12.23, 35.94], [-6.96, -9.73, 33.94], [-8.14, -12.19, 32.06], [-6.77, -9.49, 30.04], [-7.86, -12.06, 28.27], [-8.15, -6.02, 37.82], [-9.35, -8.5, 35.94], [-8.15, -6.01, 33.94], [-9.31, -8.61, 31.94], [-7.95, -6.13, 30.05], [-9.41, -8.46, 28.06], [-9.35, -2.3, 37.82], [-10.55, -4.78, 35.94], [-9.35, -2.29, 33.94], [-10.5, -4.71, 32.01], [-9.59, -1.95, 29.84], [-10.53, -4.73, 28.52], [-5.76, -1.06, 37.82], [-6.96, -3.54, 35.94], [-5.76, -1.05, 33.94], [-7.17, -3.42, 31.92], [-5.69, -1.08, 30.22], [-7.03, -3.5, 28.06]], "largest_force_eV_per_A": 0.071}, "notes_on_the_results": {"warnings": ["The joined cell has rearranged, moving an atom of Ag in AgAlSe₂ by 3.1 Å, and another search could end elsewhere.", "The crystals have begun to react or mix, and the values include that. These atoms have lost at least half of their shortest bonds to their own crystal, and are bonded to the other: 1 Ag of AgAlSe₂ (from Se to Pr) and 1 Se of AgAlSe₂ (from Ag to Pr)."]}, "run_times": ["structure search with the learned potential PET-MAD and D3 (188 atoms): 542 s on 16 vCPUs (AMD EPYC).", "r²SCAN+rVV10 potentials and edges of a bulk crystal in our DFT code (8 atoms): 6 s on 16 vCPUs (AMD EPYC).", "HSE06 band edges of a bulk crystal in our DFT code (8 atoms): 9 s on 16 vCPUs (AMD EPYC).", "r²SCAN+rVV10 relaxation of a slab in our DFT code, 6 runs (128 to 188 atoms): 243 to 3,976 s each on 16 vCPUs (Intel Xeon).", "r²SCAN+rVV10 single point of a slab in our DFT code, 3 runs (188 atoms): 606 to 957 s each on 60 vCPUs (AMD EPYC, Intel Xeon).", "r²SCAN+rVV10 single point of a slab in our DFT code, 2 runs (128 atoms): 446 to 522 s each on 16 vCPUs (Intel Xeon).", "r²SCAN+rVV10 relaxation of a slab in our DFT code, 2 runs (60 atoms): 644 to 716 s each on 16 vCPUs (Intel Xeon).", "r²SCAN+rVV10 single point of a slab in our DFT code, 2 runs (60 atoms): 746 to 1,575 s each on 16 vCPUs (Intel Xeon)."]}